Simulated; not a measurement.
{"material": "F-43m InSb(110) on Pm-3m PbTiO₃(110)", "family": "junctions of semiconductors and insulators", "design": {"substrate": "PbTiO3 Pm-3m", "film": "InSb", "fit": 1}, "method": "One abrupt interface between two stoichiometric slabs in vacuum, at 0 K, with the film strained to the substrate. Indices are on the axes of each space group's standard setting. Each crystal was relaxed beforehand in r²SCAN+rVV10 in VASP. The learned potential PET-MAD ranked its faces and endings, and with D3 chose the arrangement, and but for magnetic metals and some other magnets set the film's thinning and inner displacements and each slab's far face, which DFT holds as they are. r²SCAN+rVV10 in our DFT code (PAW, 480 eV, dipole correction) relaxed up to 6 Å on each side of the interface, and the same atoms of each slab alone, for up to three pairs of endings. The values are those of the pair with the highest work of separation less the cost of its two cuts, which is the potential's less what the bare slabs gain in DFT. Band edges are those of the unstrained bulk crystals in HSE06, plus any spin–orbit shift from r²SCAN in VASP, lined up by the atoms' potentials in each slab's middle, and followed to the interface along any field there.", "check_against_measurements": {"summary": "The valence offsets were compared with published measurements on 103 pairs, whatever face was measured, and the conduction offsets on 40, many of them derived from measured gaps. They were 0.91 and 0.93 eV off (root mean square). Half of the valence offsets were within 0.38 eV, but 19 missed by over 1 eV, and the worst by 3.9 eV. Sorted afterwards, those with a face that is said to be made neutral by a partly filled plane, or with a warning of a field, did no better than predicting no change, and those with a gap of over 6 eV were about 1.2 eV off. The work and the dipole are unchecked. About a fifth of the library was added after this comparison: most of its magnets, ordered alloys and semimetals, every crystal of over 24 atoms, and those with Pr, Nd or a noble gas.", "properties": {"valence offset": {"bar": "missed, with a mean error in a change of 0.92 eV, against a bar of 0.35 and 1.76 for predicting no change", "least_change_taken_as_resolved": "0.95 eV"}, "conduction offset": {"bar": "missed, with a mean error in a change of 0.70 eV, against a bar of 0.35 and 1.42 for predicting no change", "least_change_taken_as_resolved": "0.95 eV"}}}, "known_limit": "Our DFT code often warns that a k-mesh, which is shifted off Γ, lacks the crystal's symmetry. For 107 bulk crystals with that warning, the HSE06 gaps were within 0.1 eV of VASP's. Its effect on the slabs is untested.", "warnings": ["Nothing tests how far the two crystals would react in time, or whether this interface could be grown. Other faces, endings or oxygen contents can give very different values."], "caution": "Some of these results are doubtful; see the notes after them.", "substrate": {"formula": "PbTiO3", "space_group": "Pm-3m", "lattice_lengths_A": [3.93, 3.93, 3.93], "face": "(110)", "cells_in_the_ending": 1, "outer_planes_before_relaxing": "O, PbTiO at 1.4 Å, O₂ at 2.8 Å (the cut goes through a plane of O₂, and leaves it partly filled, with O)", "on_the_relaxed_bare_face": "each element's outermost atom lies at a depth of 0.0 Å for Pb, 0.3 Å for O and 1.7 Å for Ti", "hse06_gap_eV": 2.71, "r2scan_rvv10_gap_without_spin_orbit_coupling_eV": 1.91, "spin_orbit_coupling_included": true, "bare_ionisation_energy_eV": 6.0, "bare_electron_affinity_eV": 3.29}, "film": {"formula": "InSb", "space_group": "F-43m", "lattice_lengths_A": [6.528, 6.528, 6.528], "face": "(110)", "cells_in_the_ending": 1, "outer_planes_before_relaxing": "InSb, InSb at 2.3 Å", "on_the_relaxed_bare_face": "each element's outermost atom lies at a depth of 0.0 Å for Sb and 0.8 Å for In", "note": "The lattice lengths are the unstrained crystal's, and the bare levels the strained film's.", "hse06_gap_eV": 0.09, "r2scan_rvv10_gap_without_spin_orbit_coupling_eV": 0.09, "spin_orbit_coupling_included": true, "bare_ionisation_energy_eV": 4.54, "bare_electron_affinity_eV": 4.45}, "fit": "3 cells of InSb(110) on 4 of PbTiO₃(110), with [1-1-2] along [001], in 87.4 Å² and 200 atoms; the film is strained by −1.7% and −1.7% in the plane and +1.4% along its normal", "values": {"valence_offset_eV": 2.29, "conduction_offset_eV": -0.33, "work_of_separation_J_per_m2": 0.58, "shortest_distance_across_A": 2.02, "interface_dipole_eV": 0.83, "alignment": "straddling (type I), with the lower conduction edge in InSb and the higher valence edge in InSb"}, "standard_errors": {}, "definitions": {"valence_offset_eV": "The film's valence edge less the substrate's.", "conduction_offset_eV": "The film's conduction edge less the substrate's.", "work_of_separation_J_per_m2": "The energy to part the interface into two relaxed slabs, with the film still strained.", "shortest_distance_across_A": "The shortest distance between an atom of the substrate and one of the film.", "interface_dipole_eV": "How far joining raises the film's levels against the substrate's, from where a common vacuum level puts them."}, "search": ["the learned potential PET-MAD, with D3's dispersion, relaxed 32 placings, and has a work of separation of 0.65 J/m² for this one", "PbTiO₃ ends, before relaxing and in one cell of its face, in O, PbTiO at 1.4 Å, O₂ at 2.8 Å (the cut goes through a plane of O₂, and leaves it partly filled, with O)", "InSb ends, before relaxing and in one cell of its face, in InSb, InSb at 2.3 Å"], "other_endings": [], "bonding": "shortest distance across 2.02 Å (Sb–O, the film's atom first); contacts within 1.17 times their covalent radii and 0.7 Å of both atoms' shortest: Sb–O 1.1 per nm² at 2.02 Å, In–O 2.3 per nm² at 2.14–2.15 Å, In–Pb 1.1 per nm² at 2.99 Å, Sb–Pb 2.3 per nm² at 3.11–3.25 Å, Sb–Ti 1.1 per nm² at 3.24 Å", "structure": {"cell_A": [[7.859, 0.0, 0.0], [0.0, 11.115, 0.0], [0.0, 0.0, 56.0]], "symbols": "O Pb Ti O O O Pb Ti O O O Pb Ti O O O Pb Ti O O O Pb Ti O O O Pb Ti O O O Pb Ti O O O Pb Ti O O O Pb Ti O O O Pb Ti O O O Pb Ti O O O Pb Ti O O O Pb Ti O O O Pb Ti O O O Pb Ti O O O Pb Ti O O O Pb Ti O O O Pb Ti O O O Pb Ti O O O Pb Ti O O O Pb Ti O O O Pb Ti O O O Pb Ti O O O Pb Ti O O O Pb Ti O O O Pb Ti O O O Pb Ti O O O Pb Ti O O In Sb In Sb In Sb In Sb In Sb In Sb In Sb In Sb In Sb In Sb In Sb In Sb In Sb In Sb In Sb In Sb In Sb In Sb In Sb In Sb In Sb In Sb In Sb In Sb In Sb In Sb In Sb In Sb In Sb In Sb", "substrate_atoms": 140, "positions_from_the_learned_potential_A": [[1.98, 3.83, 6.75], [0.02, 10.51, 7.21], [1.98, 2.84, 8.39], [0.01, 2.86, 8.21], [1.97, 1.23, 9.36], [1.96, 4.08, 9.66], [0.04, 3.03, 11.08], [2.05, 0.15, 10.86], [7.85, 11.07, 11.0], [1.96, 4.17, 12.32], [1.96, 1.39, 12.32], [0.0, 0.0, 13.71], [1.96, 2.78, 13.71], [0.0, 2.78, 13.71], [1.96, 1.39, 15.1], [1.96, 4.17, 15.1], [0.0, 2.78, 16.49], [1.96, 0.0, 16.49], [0.0, 0.0, 16.49], [1.96, 4.17, 17.88], [1.96, 1.39, 17.88], [0.0, 0.0, 19.27], [1.96, 2.78, 19.27], [0.0, 2.78, 19.27], [1.96, 1.41, 20.75], [1.91, 4.16, 20.65], [0.07, 2.94, 21.92], [1.99, 0.02, 22.02], [7.84, 11.06, 22.08], [1.96, 3.95, 23.29], [1.98, 1.06, 23.7], [0.04, 0.07, 24.78], [1.99, 2.85, 24.69], [7.79, 2.53, 24.75], [1.7, 4.0, 26.05], [1.98, 9.39, 6.75], [0.02, 4.95, 7.21], [1.98, 8.39, 8.39], [0.01, 8.41, 8.21], [1.97, 6.78, 9.36], [1.96, 9.64, 9.66], [0.04, 8.59, 11.08], [2.05, 5.71, 10.86], [7.85, 5.51, 11.0], [1.96, 9.73, 12.32], [1.96, 6.95, 12.32], [0.0, 5.56, 13.71], [1.96, 8.34, 13.71], [0.0, 8.34, 13.71], [1.96, 6.95, 15.1], [1.96, 9.73, 15.1], [0.0, 8.34, 16.49], [1.96, 5.56, 16.49], [0.0, 5.56, 16.49], [1.96, 9.73, 17.88], [1.96, 6.95, 17.88], [0.0, 5.56, 19.27], [1.96, 8.34, 19.27], [0.0, 8.34, 19.27], [1.92, 6.99, 20.78], [1.91, 9.77, 20.61], [0.09, 8.46, 21.96], [2.06, 5.65, 22.13], [7.82, 5.45, 22.15], [1.96, 9.47, 23.2], [1.94, 6.62, 23.72], [0.18, 5.64, 24.95], [2.01, 8.61, 24.85], [0.03, 8.3, 24.82], [1.99, 10.07, 25.82], [5.91, 3.83, 6.75], [3.95, 10.51, 7.21], [5.91, 2.84, 8.39], [3.94, 2.86, 8.21], [5.9, 1.23, 9.36], [5.89, 4.08, 9.66], [3.97, 3.03, 11.08], [5.98, 0.15, 10.86], [3.92, 11.07, 11.0], [5.89, 4.17, 12.32], [5.89, 1.39, 12.32], [3.93, 0.0, 13.71], [5.89, 2.78, 13.71], [3.93, 2.78, 13.71], [5.89, 1.39, 15.1], [5.89, 4.17, 15.1], [3.93, 2.78, 16.49], [5.89, 0.0, 16.49], [3.93, 0.0, 16.49], [5.89, 4.17, 17.88], [5.89, 1.39, 17.88], [3.93, 0.0, 19.27], [5.89, 2.78, 19.27], [3.93, 2.78, 19.27], [5.86, 1.35, 20.67], [5.89, 4.1, 20.73], [3.99, 2.93, 21.94], [5.93, 0.05, 22.07], [3.9, 11.01, 22.09], [5.8, 4.18, 23.54], [5.77, 1.32, 23.5], [3.94, 0.11, 24.77], [5.91, 2.86, 24.72], [3.84, 2.5, 24.94], [5.77, 3.63, 26.43], [5.91, 9.39, 6.75], [3.95, 4.95, 7.21], [5.91, 8.39, 8.39], [3.94, 8.41, 8.21], [5.9, 6.78, 9.36], [5.89, 9.64, 9.66], [3.97, 8.59, 11.08], [5.98, 5.71, 10.86], [3.92, 5.51, 11.0], [5.89, 9.73, 12.32], [5.89, 6.95, 12.32], [3.93, 5.56, 13.71], [5.89, 8.34, 13.71], [3.93, 8.34, 13.71], [5.89, 6.95, 15.1], [5.89, 9.73, 15.1], [3.93, 8.34, 16.49], [5.89, 5.56, 16.49], [3.93, 5.56, 16.49], [5.89, 9.73, 17.88], [5.89, 6.95, 17.88], [3.93, 5.56, 19.27], [5.89, 8.34, 19.27], [3.93, 8.34, 19.27], [5.92, 6.87, 20.66], [5.88, 9.68, 20.71], [3.99, 8.48, 22.06], [5.94, 5.6, 22.03], [3.91, 5.49, 22.01], [5.84, 9.72, 23.52], [5.88, 6.89, 23.47], [4.02, 5.97, 25.48], [6.0, 8.21, 24.68], [3.91, 8.25, 24.81], [5.89, 7.19, 26.28], [0.85, 0.72, 48.42], [0.67, 3.37, 49.25], [4.34, 0.4, 46.7], [7.0, 10.62, 46.59], [0.46, 0.43, 44.29], [0.49, 3.23, 44.29], [4.39, 0.43, 41.95], [7.04, 10.64, 41.95], [0.46, 0.43, 39.61], [0.49, 3.23, 39.61], [4.39, 0.43, 37.27], [7.04, 10.64, 37.27], [0.46, 0.43, 34.93], [0.49, 3.23, 34.93], [4.39, 0.43, 32.59], [7.04, 10.64, 32.59], [0.32, 0.39, 30.19], [0.59, 3.18, 30.22], [4.55, 0.43, 28.42], [7.04, 10.65, 27.77], [3.47, 8.13, 48.42], [3.29, 10.78, 49.25], [6.95, 7.81, 46.7], [1.76, 6.91, 46.59], [3.08, 7.84, 44.29], [3.11, 10.64, 44.29], [7.01, 7.84, 41.95], [1.8, 6.93, 41.95], [3.08, 7.84, 39.61], [3.11, 10.64, 39.61], [7.01, 7.84, 37.27], [1.8, 6.93, 37.27], [3.08, 7.84, 34.93], [3.11, 10.64, 34.93], [7.01, 7.84, 32.59], [1.8, 6.93, 32.59], [3.02, 7.76, 30.19], [2.94, 10.55, 30.39], [6.99, 7.85, 27.99], [1.87, 7.1, 27.65], [6.09, 4.43, 48.42], [5.91, 7.08, 49.25], [1.72, 4.11, 46.7], [4.38, 3.21, 46.59], [5.7, 4.13, 44.29], [5.73, 6.93, 44.29], [1.77, 4.13, 41.95], [4.42, 3.23, 41.95], [5.7, 4.13, 39.61], [5.73, 6.93, 39.61], [1.77, 4.13, 37.27], [4.42, 3.23, 37.27], [5.7, 4.13, 34.93], [5.73, 6.93, 34.93], [1.77, 4.13, 32.59], [4.42, 3.23, 32.59], [5.83, 4.14, 30.34], [5.7, 6.91, 30.28], [1.97, 4.36, 28.1], [4.59, 3.2, 27.98]], "relaxed_positions_A": [[1.98, 3.83, 6.75], [0.02, 10.51, 7.21], [1.98, 2.84, 8.39], [0.01, 2.86, 8.21], [1.97, 1.23, 9.36], [1.96, 4.08, 9.66], [0.04, 3.03, 11.08], [2.05, 0.15, 10.86], [7.85, 11.07, 11.0], [1.96, 4.17, 12.32], [1.96, 1.39, 12.32], [0.0, 0.0, 13.71], [1.96, 2.78, 13.71], [0.0, 2.78, 13.71], [1.96, 1.39, 15.1], [1.96, 4.17, 15.1], [0.0, 2.78, 16.49], [1.96, 0.0, 16.49], [0.0, 0.0, 16.49], [1.96, 4.17, 17.88], [1.96, 1.39, 17.88], [0.0, 0.0, 19.27], [1.96, 2.78, 19.27], [0.0, 2.78, 19.27], [1.94, 1.44, 20.73], [1.91, 4.19, 20.61], [0.07, 2.85, 21.96], [2.0, 0.03, 22.03], [7.83, 11.05, 21.99], [1.94, 3.93, 23.26], [1.9, 1.08, 23.64], [0.01, 0.02, 24.88], [2.0, 2.85, 24.69], [7.78, 2.57, 24.79], [1.78, 4.07, 26.03], [1.98, 9.39, 6.75], [0.02, 4.95, 7.21], [1.98, 8.39, 8.39], [0.01, 8.41, 8.21], [1.97, 6.78, 9.36], [1.96, 9.64, 9.66], [0.04, 8.59, 11.08], [2.05, 5.71, 10.86], [7.85, 5.51, 11.0], [1.96, 9.73, 12.32], [1.96, 6.95, 12.32], [0.0, 5.56, 13.71], [1.96, 8.34, 13.71], [0.0, 8.34, 13.71], [1.96, 6.95, 15.1], [1.96, 9.73, 15.1], [0.0, 8.34, 16.49], [1.96, 5.56, 16.49], [0.0, 5.56, 16.49], [1.96, 9.73, 17.88], [1.96, 6.95, 17.88], [0.0, 5.56, 19.27], [1.96, 8.34, 19.27], [0.0, 8.34, 19.27], [1.93, 6.99, 20.78], [1.91, 9.77, 20.55], [0.06, 8.46, 21.95], [2.07, 5.62, 22.11], [7.82, 5.47, 22.13], [1.96, 9.45, 23.13], [1.97, 6.59, 23.74], [0.18, 5.62, 24.96], [2.0, 8.56, 24.77], [0.03, 8.27, 24.75], [1.93, 10.01, 25.75], [5.91, 3.83, 6.75], [3.95, 10.51, 7.21], [5.91, 2.84, 8.39], [3.94, 2.86, 8.21], [5.9, 1.23, 9.36], [5.89, 4.08, 9.66], [3.97, 3.03, 11.08], [5.98, 0.15, 10.86], [3.92, 11.07, 11.0], [5.89, 4.17, 12.32], [5.89, 1.39, 12.32], [3.93, 0.0, 13.71], [5.89, 2.78, 13.71], [3.93, 2.78, 13.71], [5.89, 1.39, 15.1], [5.89, 4.17, 15.1], [3.93, 2.78, 16.49], [5.89, 0.0, 16.49], [3.93, 0.0, 16.49], [5.89, 4.17, 17.88], [5.89, 1.39, 17.88], [3.93, 0.0, 19.27], [5.89, 2.78, 19.27], [3.93, 2.78, 19.27], [5.87, 1.36, 20.65], [5.89, 4.11, 20.71], [4.01, 2.84, 22.01], [5.94, 0.05, 22.08], [3.89, 11.04, 21.95], [5.81, 4.15, 23.5], [5.81, 1.34, 23.45], [3.9, 0.01, 24.9], [5.91, 2.87, 24.73], [3.83, 2.5, 24.83], [5.7, 3.67, 26.4], [5.91, 9.39, 6.75], [3.95, 4.95, 7.21], [5.91, 8.39, 8.39], [3.94, 8.41, 8.21], [5.9, 6.78, 9.36], [5.89, 9.64, 9.66], [3.97, 8.59, 11.08], [5.98, 5.71, 10.86], [3.92, 5.51, 11.0], [5.89, 9.73, 12.32], [5.89, 6.95, 12.32], [3.93, 5.56, 13.71], [5.89, 8.34, 13.71], [3.93, 8.34, 13.71], [5.89, 6.95, 15.1], [5.89, 9.73, 15.1], [3.93, 8.34, 16.49], [5.89, 5.56, 16.49], [3.93, 5.56, 16.49], [5.89, 9.73, 17.88], [5.89, 6.95, 17.88], [3.93, 5.56, 19.27], [5.89, 8.34, 19.27], [3.93, 8.34, 19.27], [5.9, 6.87, 20.65], [5.88, 9.67, 20.67], [3.99, 8.47, 22.04], [5.96, 5.57, 22.01], [3.91, 5.49, 21.99], [5.87, 9.71, 23.48], [5.85, 6.85, 23.48], [4.02, 5.96, 25.5], [5.98, 8.2, 24.66], [3.92, 8.27, 24.76], [5.9, 7.33, 26.31], [1.02, 0.8, 48.41], [0.84, 3.45, 49.24], [4.51, 0.48, 46.69], [7.17, 10.69, 46.59], [0.63, 0.5, 44.29], [0.66, 3.3, 44.28], [4.56, 0.5, 41.95], [7.21, 10.71, 41.95], [0.63, 0.5, 39.61], [0.66, 3.3, 39.61], [4.56, 0.5, 37.27], [7.21, 10.71, 37.27], [0.63, 0.5, 34.93], [0.66, 3.3, 34.93], [4.56, 0.5, 32.59], [7.21, 10.71, 32.59], [0.61, 0.43, 30.24], [0.72, 3.25, 30.24], [4.38, 0.25, 27.85], [7.16, 10.85, 27.9], [3.64, 8.21, 48.41], [3.46, 10.86, 49.24], [7.13, 7.89, 46.69], [1.93, 6.99, 46.59], [3.25, 7.91, 44.29], [3.28, 10.71, 44.28], [7.18, 7.91, 41.95], [1.97, 7.01, 41.95], [3.25, 7.91, 39.61], [3.28, 10.71, 39.61], [7.18, 7.91, 37.27], [1.97, 7.01, 37.27], [3.25, 7.91, 34.93], [3.28, 10.71, 34.93], [7.18, 7.91, 32.59], [1.97, 7.01, 32.59], [3.18, 7.92, 30.19], [3.25, 10.7, 30.31], [7.07, 8.06, 27.97], [1.94, 7.17, 27.69], [6.26, 4.5, 48.41], [6.08, 7.15, 49.24], [1.89, 4.18, 46.69], [4.55, 3.28, 46.59], [5.87, 4.21, 44.29], [5.9, 7.01, 44.28], [1.94, 4.21, 41.95], [4.59, 3.3, 41.95], [5.87, 4.21, 39.61], [5.9, 7.01, 39.61], [1.94, 4.21, 37.27], [4.59, 3.3, 37.27], [5.87, 4.21, 34.93], [5.9, 7.01, 34.93], [1.94, 4.21, 32.59], [4.59, 3.3, 32.59], [5.96, 4.24, 30.29], [5.84, 7.02, 30.27], [2.14, 4.41, 28.11], [4.67, 3.12, 28.05]], "largest_force_eV_per_A": 0.063}, "notes_on_the_results": {"warnings": ["PbTiO₃'s bare levels, and so the dipole, are those of its partly filled plane, and may be far from a real surface's. So may the line-up, where the crystals hardly bond.", "r²SCAN inverts InSb's bands, at least with spin–orbit coupling, so its shifts are those of its p and s levels at Γ, which were told apart once beforehand. Its edges are less sure for that.", "The joined cell has rearranged, moving an atom of O in PbTiO₃ by 2.4 Å, and another search could end elsewhere.", "Alone, the slab of PbTiO₃ has rearranged, moving an atom of O by 2.5 Å, much as in the joined cell. Its bare levels are that slab's, and the work is measured against it."]}, "run_times": ["structure search with the learned potential PET-MAD and D3 (200 atoms): 585 s on 16 vCPUs (AMD EPYC).", "r²SCAN+rVV10 potentials and edges of a bulk crystal in our DFT code, 2 runs (2 to 5 atoms): 5 to 7 s each on 16 vCPUs (AMD EPYC).", "HSE06 band edges of a bulk crystal in our DFT code, 2 runs (2 to 5 atoms): 5 to 6 s each on 16 vCPUs (AMD EPYC).", "r²SCAN+rVV10 relaxation of a slab in our DFT code, 3 runs (60 to 200 atoms): 83 to 1,181 s each on 16 vCPUs (Intel Xeon).", "r²SCAN+rVV10 single point of a slab in our DFT code, 3 runs (60 to 200 atoms): 73 to 371 s each on 16 vCPUs (Intel Xeon)."]}